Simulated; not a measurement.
{"material": "P-3m1 GeSb₄Te₇(0001) on P-3m1 Sm₂O₂S(0001)", "family": "junctions of semiconductors and insulators", "design": {"substrate": "Sm2O2S", "film": "GeSb4Te7", "fit": 1}, "method": "Our DFT code. r²SCAN+rVV10 with PAW at 480 eV and a dipole correction, on two stoichiometric slabs that meet at one interface, in vacuum. A metal's slab is about 12 Å thick, and another's about 18 to 22 Å, or less in the densest crystals. The learned potential PET-MAD, with D3, thins the strained film, relaxes each slab's far face, and searches the placings of a few stored endings. It moves a magnetic metal, and some other magnets, only as a whole, and those thin as a usual metal does. For up to three pairs of endings, DFT then relaxes up to 6 Å on each side of the interface, with the rest of the film rigid, and the same atoms of each slab alone. The values are those of the pair with the highest work of separation less the cost of its two cuts, which is the potential's less what the bare slabs gain in DFT. Band edges are the unstrained bulk crystals' in HSE06, plus spin–orbit shifts from r²SCAN in VASP where an element is as heavy as Cu (in a magnet, only with Se, Br, Te or I). They are lined up by the atoms' potentials in each slab's middle, and followed to the interface along any field there. Where a metal's carriers enter r²SCAN's own bands, they are read just behind the relaxed atoms. The crystals were relaxed once beforehand in VASP's r²SCAN+rVV10, and PET-MAD ranked their faces.", "check_against_measurements": {"summary": "The valence offsets were compared with published measurements on 103 pairs, whatever face was measured, and the conduction offsets on 40, many of them derived from measured gaps. They were 0.91 and 0.93 eV off (root mean square). Half of the valence offsets were within 0.38 eV, but 19 missed by over 1 eV, and the worst by 3.9 eV. Sorted afterwards, those with a face that is said to be made neutral by a partly filled plane, or with a warning of a field, did no better than predicting no change, and those with a gap of over 6 eV were about 1.2 eV off. The work and the dipole are unchecked. About a fifth of the library was added after this comparison: most of its magnets, ordered alloys and semimetals, every crystal of over 24 atoms, and those with Pr, Nd or a noble gas.", "properties": {"valence offset": {"bar": "missed, with a mean error in a change of 0.92 eV, against a bar of 0.35 and 1.76 for predicting no change", "least_change_taken_as_resolved": "0.95 eV"}, "conduction offset": {"bar": "missed, with a mean error in a change of 0.70 eV, against a bar of 0.35 and 1.42 for predicting no change", "least_change_taken_as_resolved": "0.95 eV"}}}, "known_limit": "Where our DFT code holds a lanthanide's 4f shell in the core, it uses pslibrary's PAW files with an added f projector. That projector was set by agreement with VASP, so a repeat in VASP isn't wholly independent.", "no_result": "The band edges of bulk GeSb₄Te₇ couldn't be calculated, so no DFT was run on the interface. The electrons did not reach self-consistency.", "run_times": ["structure search with the learned potential PET-MAD and D3 (219 atoms): 270 s on 16 vCPUs (AMD EPYC).", "r²SCAN+rVV10 potentials and edges of a bulk crystal in our DFT code, 2 runs (5 to 12 atoms): 7 to 17 s each on 16 vCPUs (AMD EPYC).", "HSE06 band edges of a bulk crystal in our DFT code (5 atoms): 22 s on 16 vCPUs (AMD EPYC).", "HSE06 band edges of a bulk crystal in our DFT code (12 atoms): 36 s on 16 vCPUs (AMD EPYC)."]}